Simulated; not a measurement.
{"property": "migration barrier, by several methods", "host": "SnO2", "host_structure": "rutile", "defect": "vacancy of O", "charge": 2, "unpaired_electrons": 0, "definition": "One hop of an atom of O into the fully charged vacancy, over the shortest distance between two sites of that element (in r²SCAN's perfect crystal, 2.61 Å), counted from the lower of its two ends. It had one elastic band, and no other path or form was sought, so it needn't be the barrier to long-range diffusion. That charge needn't be the stable one. This hop runs at 90° to the c axis, which lies along z.", "in_every_method": "The structures are r²SCAN's, in fixed supercells on the host's r²SCAN lattice, and the other methods' values are at those. A method shares the doubts of those that it builds on. There is no zero-point, thermal or spin–orbit term, and the two functionals have no added dispersion term. The supercells have no spin polarisation. A charged cell has a uniform background, and no correction, which would nearly cancel in a barrier.", "check_against_measurements": "The measured barriers were in cubic halides, LiH, MgO and SrTiO₃, and all but one were under 1 eV, so they say little of other oxides, nitrides or higher charges, whose errors may be several times as large.", "methods": [{"method": "r²SCAN", "program": "dft", "how": "Plane-wave PAW DFT at 520 eV, in 270 sites. The structures were relaxed with one mean-value k-point, and the value is from single points with 2×2×2 k-points.", "known_error": "It missed 18 measured barriers of vacancies in simple salts and oxides by 0.10 eV on average (at worst 0.34 too low).", "barrier_eV": 1.04, "energies_of_the_band's_images_as_relaxed_eV": [0.0, 0.23, 0.78, 1.04, 0.78, 0.23, 0.0]}, {"method": "HSE06", "program": "dft", "how": "r²SCAN's value, plus the change from r²SCAN to HSE06 in self-consistent single points, in 72 sites at 520 eV with 2×2×2 k-points.", "known_error": "It missed 18 measured barriers of vacancies in simple salts and oxides by 0.12 eV on average (at worst 0.38 too low).", "barrier_eV": 0.9}, {"method": "RPA+ on r²SCAN's orbitals", "program": "dft", "how": "r²SCAN's value, plus the change from r²SCAN to exact exchange with random-phase correlation and a local short-range correction, evaluated once on r²SCAN's orbitals. That is for the whole cell of 72 sites at 500 eV, without the cores' correlation, at the one k-point (½, ½, 0).", "known_error": "It missed 18 measured barriers of vacancies in simple salts and oxides by 0.09 eV on average (at worst 0.33 too low). Another k-point moved its change by up to 0.24 eV in a test with a small gap, and by 0.03 or less in four others.", "barrier_eV": 0.98, "each_run_with_its_scf": ["13.6 minutes on 32 vCPUs, with 19 GiB", "14.4 minutes on 32 vCPUs, with 19 GiB"]}, {"method": "RPA+ on HSE06's orbitals", "program": "dft", "how": "HSE06's value, plus the change from HSE06 to exact exchange with random-phase correlation and a local short-range correction, evaluated once on HSE06's orbitals. That is for the whole cell of 72 sites at 500 eV, without the cores' correlation, at the one k-point (½, ½, 0).", "known_error": "It missed 18 measured barriers of vacancies in simple salts and oxides by 0.09 eV on average (at worst 0.34 too low). Other k-points moved its change by up to 0.05 eV in five hops in Si and Ge.", "barrier_eV": 0.97, "each_run_with_its_scf": ["18.3 minutes on 32 vCPUs, with 27 GiB", "18.5 minutes on 32 vCPUs, with 27 GiB"]}, {"method": "CCSD(T) embedded in RPA+", "program": "dft", "how": "The value in RPA+ on HSE06's orbitals, plus the change when coupled cluster with singles, doubles and perturbative triples replaces it for 38 electrons on and around 1 O and 3 Sn, in the same cell and at the same k-point. It keeps about 8 to 11 virtual natural orbitals for each occupied one, with an MP2 correction for more. The rest of the crystal stays in RPA+.", "known_error": "It missed 18 measured barriers of vacancies in simple salts and oxides by 0.09 eV on average (at worst 0.34 too low). A larger region or more virtual orbitals moved it by up to 0.03 eV in five simple closed-shell hops.", "barrier_eV": 0.96, "each_run_with_its_scf_and_rpa": ["33.6 minutes on 32 vCPUs, with 27 GiB", "34.4 minutes on 32 vCPUs, with 27 GiB"]}], "warnings_in_those_runs": {"correlation_precision": "With these settings, the correlated method runs partly below double precision."}, "structures": {"about": "r²SCAN's places in the smaller cell, in Å, of the atoms near the change, at the minimum and then at the saddle, where like atoms are paired by nearness. A star marks CCSD(T)'s region.", "unit_cell_ang": [[0.0, 0.0, 3.2], [4.76, 0.0, 0.0], [0.0, 4.76, 0.0]], "supercell_ang": [[9.52, 0.0, 0.0], [0.0, 9.52, 0.0], [4.76, 4.76, 9.601]], "atoms": ["O* 0.00 0.00 0.00 → 0.82 0.81 0.00", "Sn* 0.70 0.70 1.76 → 0.82 0.82 1.87", "Sn* 0.70 0.70 -1.76 → 0.82 0.82 -1.87", "Sn* -1.55 -1.55 0.00 → -1.65 -1.65 0.00", "O 2.28 -0.57 -1.58 → 2.27 -0.63 -1.65", "O 2.28 -0.57 1.58 → 2.27 -0.63 1.65", "O -0.57 2.28 1.58 → -0.63 2.27 1.65", "O -0.57 2.28 -1.58 → -0.63 2.27 -1.65", "O -2.42 -0.60 1.60 → -2.37 -0.56 1.56", "O -0.60 -2.42 -1.60 → -0.56 -2.37 -1.56", "O -0.60 -2.42 1.60 → -0.56 -2.37 1.56", "O -2.42 -0.60 -1.60 → -2.37 -0.56 -1.56"]}, "run_times": ["r²SCAN relaxation of the crystal, in the DFT code (6 atoms): 13 s on 16 vCPUs (AMD EPYC).", "r²SCAN relaxation, in the DFT code, 4 runs (71 to 269 atoms): 13 to 155 s each on 16 vCPUs (AMD EPYC).", "r²SCAN elastic band, in the DFT code, 2 runs (71 to 269 atoms): 34 to 337 s each on 32 vCPUs (AMD EPYC).", "r²SCAN single point, in the DFT code, 4 runs (71 to 269 atoms): 14 to 200 s each on 16 vCPUs (AMD EPYC).", "HSE06 single point, in the DFT code, 2 runs (71 atoms): 71 to 80 s each on 16 vCPUs (AMD EPYC).", "RPA+ single point on r²SCAN's orbitals, in the DFT code, 2 runs (71 atoms): 815 to 869 s each on 32 vCPUs (AMD EPYC).", "RPA+ single point on HSE06's orbitals, in the DFT code, 2 runs (71 atoms): 1,101 to 1,110 s each on 32 vCPUs (AMD EPYC).", "CCSD(T) within RPA+ single point on HSE06's orbitals, in the DFT code, 2 runs (71 atoms): 2,016 to 2,062 s each on 32 vCPUs (AMD EPYC)."]}